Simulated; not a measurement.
{"property": "ideal shear strength", "host": "BaTiO3", "host_structure": "tetragonal perovskite", "load": "shear on (0 0 1) along [0 1 0]", "series": ["Ideal strengths of tetragonal perovskite BaTiO3", "The ideal strength of tetragonal perovskite crystals in shear on (0 0 1) along [0 1 0]"], "definition": "The crystal's (0 0 1) planes, whose normal is z, are sheared evenly towards [0 1 0], which is x, with its atoms and the other five stresses relaxed. The ideal strength is the first peak of the true stress against the engineering strain, along a path that keeps the cell's periodicity and the symmetry that the load leaves. It is an upper bound for a crystal with no defects, and real ones usually fail far below it.", "method": "r²SCAN, PBEsol and RPBE each relaxed the crystal and followed its own path, in VASP 6.6.1 (a patched build), in a cell of 5 atoms with 256 k-points and Gaussian smearing of 0.07 eV. All values are from plane waves to 600 eV and the PAW datasets Ba_sv_GW, Ti_sv_GW and O_GW_new. Stresses were corrected for the basis's Pulay stress. An optimiser of ours relaxed whatever the load's symmetry leaves free, until what was left should change the stress by about 1% or 0.02 GPa, though a point, even the peak, can be some 6% high where the crystal is about to give way. The highest point was then nudged, within that symmetry, and relaxed again more tightly. A fall of under 2% or 0.03 GPa isn't counted as a peak. The peak is the highest calculated point, so its strain can be off by half a step, and its stress can be about 2% low. HSE06 is a single point at r²SCAN's peak, on 54 k-points. Its stress is the slope of its energy along that path, with r²SCAN's change to the finer mesh added, so it only estimates its own peak. The runs had no spin. Gaps are those on the k-mesh. There is no spin–orbit coupling, zero-point motion or temperature.", "known_errors": "On the cases calculated so far, the main method missed its check against published measurements, most of them taken from abstracts or at second hand: a crystal's lowest limit in shear differed from the stress at an indenter's first pop-in by 38% (1.9 GPa) at the median of 22 crystals, and was the higher in 12, and the order was right in 83% of the pairs whose measurements differ by over 30%. In a sample of cases, a finer k-mesh with less smearing moved most peaks by under 1%, but several metals' by up to 7%. Where a curve pauses, the mesh can also decide whether that pause counts as the first peak, and so change the value severalfold. Single points in a second code, our DFT code, on the same structures gave most peak stresses within 2%, and all over 1 GPa within 6%. Where PBEsol's peak was estimated in the same way as HSE06's, as a test, it missed that functional's own by 1% at the median, but by over 10% in a few cases.", "doubts": ["Some of these results are doubtful; see the notes after them."], "peak_stress_GPa": {"r2SCAN": 9.96, "PBEsol": 10.4, "RPBE": null, "HSE06": 8.41}, "agreement": "The methods span 1.99 GPa, or 21% of their mean size.", "strain_at_the_peak_percent": {"r2SCAN": 14.0, "PBEsol": 14.0, "RPBE": null}, "how_the_path_ends": {"r2SCAN and PBEsol": "The stress passes through a smooth peak.", "RPBE": "The crystal gave way before a strain of 0.35%, so it has no strength under this load that could be resolved."}, "earlier_instability": "Whether a distortion that the path forbids sets in earlier wasn't tested.", "unstrained_crystal": {"space_group": "P4mm (99)", "conventional_cell_to_which_the_indices_refer": {"r2SCAN": {"a_ang": 3.971, "c_ang": 4.118}, "PBEsol": {"a_ang": 3.956, "c_ang": 4.046}, "RPBE": {"a_ang": 3.987, "c_ang": 4.439}}, "structure_r2SCAN": {"cell_ang": [[0.0, -3.971, 0.0], [3.971, 0.0, 0.0], [0.0, 0.0, 4.118]], "atoms_ang": ["Ba 0.000 0.000 0.001", "Ti 1.986 -1.986 1.984", "O 1.986 -1.986 0.166", "O 0.000 -1.986 2.153", "O 1.986 0.000 2.153"]}}, "path_r2SCAN": {"columns": ["strain_percent", "stress_GPa", "energy_meV_per_atom", "volume_change_percent", "strain_along_z_percent", "the_Ti–O_bond_that_stretches_most_ang", "gap_eV"], "rows": ["0.0 | 0.0 | 0.0 | 0.0 | 0.0 | 1.993 | 2.22", "1.4 | 0.9 | -1.3 | 0.4 | -1.4 | 2.217 | 2.68", "1.92 | 1.48 | -0.7 | 0.5 | -1.4 | 2.219 | 2.68", "2.4 | 2.05 | 0.0 | 0.6 | -1.3 | 2.22 | 2.68", "3.5 | 3.16 | 2.3 | 0.7 | -1.0 | 2.224 | 2.68", "7.0 | 6.49 | 16.5 | 1.6 | 0.4 | 2.222 | 2.67", "10.5 | 8.97 | 39.1 | 3.1 | 3.0 | 2.211 | 2.66", "12.2 | 9.68 | 52.9 | 4.2 | 5.0 | 2.198 | 2.66", "13.1 | 9.88 | 60.2 | 5.0 | 6.3 | 2.19 | 2.66", "14.0 | 9.96 | 67.6 | 5.7 | 7.7 | 2.182 | 2.66", "15.8 | 9.71 | 82.8 | 7.6 | 11.3 | 2.162 | 2.68", "17.5 | 9.0 | 97.5 | 9.8 | 15.6 | 2.144 | 2.71"]}, "path_PBEsol_strain_percent_and_stress_GPa": "0.0 0.0; 1.4 1.13; 1.92 1.7; 2.4 2.27; 3.5 3.37; 7.0 6.73; 10.5 9.29; 12.2 10.1; 14.0 10.4; 15.8 10.1; 17.5 9.06", "path_RPBE_strain_percent_and_stress_GPa": "0.0 0.0; 0.35 -0.95", "at_the_highest_stress_r2SCAN": {"space_group": "Pm (6)", "stresses_xx_yy_zz_yz_xz_xy_GPa_tension_positive": [0.01, 0.02, 0.01, 0.0, 9.96, 0.0], "bonds_in_the_cell_with_their_lengths_unstrained_and_here_ang": ["1 Ti–O: 1.99 to 2.18", "1 Ba–O: 2.79 to 2.92", "2 Ba–O: 2.81 to 2.91", "2 Ti–O: 1.99 to 1.98", "2 Ba–O: 2.79 to 2.77", "1 Ti–O: 1.82 to 1.78", "1 Ba–O: 2.79 to 2.71", "2 Ba–O: 2.81 to 2.71", "1 Ti–O: 1.99 to 1.83"], "structure": {"cell_ang": [[0.0, -3.907, 0.0], [3.962, 0.0, 0.0], [0.577, 0.0, 4.436]], "atoms_ang": ["Ba -0.059 0.000 -0.100", "Ti 2.151 -1.953 2.056", "O 2.059 -1.953 0.280", "O 0.347 -1.953 2.383", "O 2.349 0.000 2.337"]}}, "gaps_there_on_HSE06's_mesh_eV": {"HSE06": 3.79, "r2SCAN": 2.66}, "notes_on_the_results": {"doubts": ["In r²SCAN this structure is unstable, or nearly so, even with no load: its lowest phonon is 3.83i THz at Γ, and its stiffness's least eigenvalue 73 GPa. So the values are those of a crystal that may distort only as far as its cell and symmetry allow."]}, "run_times": ["r²SCAN relaxation of the crystal, in VASP (5 atoms): 278 s on 16 vCPUs (AMD EPYC).", "r²SCAN relaxations along the path, in VASP, 2 runs (5 atoms): 868 to 1,249 s each on 16 vCPUs (AMD EPYC, Intel Xeon).", "HSE06 single point at the peak, in VASP (5 atoms): 373 s on 32 vCPUs (Intel Xeon).", "r²SCAN single point at the peak, in VASP (5 atoms): 23 s on 16 vCPUs (AMD EPYC).", "r²SCAN phonons and stiffness of the unstrained crystal, in VASP (20 atoms): 760 s on 32 vCPUs (Intel Xeon).", "PBEsol relaxation of the crystal, in VASP (5 atoms): 70 s on 16 vCPUs (AMD EPYC).", "PBEsol relaxations along the path, in VASP (5 atoms): 962 s on 16 vCPUs (AMD EPYC).", "RPBE relaxation of the crystal, in VASP (5 atoms): 125 s on 16 vCPUs (Intel Xeon).", "RPBE relaxations along the path, in VASP (5 atoms): 619 s on 16 vCPUs (AMD EPYC)."]}